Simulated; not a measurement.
{"formula": "La3ScTe6", "space_group": "Pnnm", "property": "Bader charges", "method": {"name": "r²SCAN+rVV10, with Bader's analysis of the density", "program": "our DFT code", "known_error": "In our tests on over 100 crystals, our DFT code's and VASP's mean charges of an element differed by 0.01 e in the median, and by about 0.3 e at most, in perchlorates, where our DFT code's match a calculation with all the electrons."}, "notes": ["Sites are numbered by element in the order of the structure's list, and are given only where an element's atoms differ by 0.05 e or more.", "A Bader charge is not an oxidation state: in a salt it's usually smaller, and in an alloy it also counts how the atoms share the space.", "Our own script averages the atoms' charges, and gives any maximum of the density on a bond between two like atoms of a non-metal or metalloid to those atoms.", "The values leave out spin–orbit coupling.", "The remaining notes are on the crystal's structure and ground state.", "With spin–orbit coupling a gap in r²SCAN+rVV10 is usually too narrow, so it needn't be nearer the real one than the gap without."], "caution": "The crystal's structure or ground state is in some doubt; see the notes after the results.", "structure": {"cell": {"a": 15.599, "b": 18.856, "c": 4.405}, "sites": [["La", "4g", 0.2456, 0.0978, 0], ["La", "4g", 0.3216, 0.8502, 0], ["La", "4g", 0.4482, 0.2811, 0], ["Sc", "2a", 0, 0, 0], ["Sc", "2c", 0, 0.5, 0], ["Te", "4g", 0.1029, 0.2434, 0], ["Te", "4g", 0.1255, 0.8936, 0], ["Te", "4g", 0.1847, 0.4782, 0], ["Te", "4g", 0.1888, 0.7112, 0], ["Te", "4g", 0.4131, 0.5774, 0], ["Te", "4g", 0.4748, 0.1026, 0]], "relaxed_in": "r²SCAN+rVV10", "starting_structure": "a guess, made by putting other elements into another crystal's structure, and relaxing or resizing it with learned potentials"}, "values": {"mean_charges_e": {"La": 1.72, "Sc": 1.7, "Te": -1.14}, "charges_of_unlike_sites_e": {"La1": 1.75, "La2": 1.7, "La3": 1.71, "Te1": -1.13, "Te2": -1.11, "Te3": -1.18, "Te4": -1.13, "Te5": -1.15, "Te6": -1.16}, "mean_basin_volumes_Å3": {"La": 23.2, "Sc": 11.9, "Te": 40.4}}, "ground_state": {"method": "r²SCAN+rVV10", "program": "our DFT code", "energy_above_hull_meV_per_atom": 0, "magnetic_order": "none"}, "notes_on_the_results": {"notes": ["The remaining notes are on the crystal's structure and ground state.", "In r²SCAN+rVV10, a gap as narrow as this crystal's is often half the real one, or less."]}, "run_times": {"this_property": ["Our DFT code, r²SCAN+rVV10 single point with Bader charges (40 atoms, 28 k-points): 43 s on 16 vCPUs (AMD EPYC)."]}}